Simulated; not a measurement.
{"property": "local vibrational modes of a defect", "host": "α-Al₂O₃", "formula": "Al2O3", "defect": "F on a site of O", "symbol": "F_O", "charge": "-1", "space_group_of_the_host": "R-3c", "series": ["Local modes of an atom on a site of O in α-Al₂O₃", "Local modes of F_O in α-Al₂O₃, by charge", "Local modes of F_O(-1) across hosts"], "method": "Every value is calculated by DFT, and not measured, in the plane-wave PAW program VASP 6.6.1, and is in the meta-GGA r²SCAN unless it's under another method's name. The cell has 80 sites, on the lattice of r²SCAN in our DFT code, with one mean-value k-point, a cutoff of 500 eV and the PAW files Al, F_GW_new and O_GW_new. Its charge has a uniform background, and its forces no correction for that. Each run began with a rough one in PBEsol, from neutral atoms, whose mismatch in charge can set off a BRMIX warning there. The form and spin that it starts from were the lowest at this charge in HSE06, in a search of many sites, shapes and spins in our DFT code, on an earlier build, in which this charge is stable for some Fermi levels. That leaves out states whose carrier spreads into the host's bands. Such a search misses a lower form in about 4% of cases. r²SCAN relaxed that start, and moved the light atom (F#1) by ±0.02 Å along three axes. The other force constants began as the perfect supercell's in r²SCAN, with guessed springs for new bonds. Those that a local mode needs were then calculated, by further moves along it, until at least 95% of it lay along calculated moves. That analysis is by our own code. To compare methods, the screened hybrid HSE06 and the GGAs PBEsol and RPBE were each set to relax the defect in that cell, and to move one light atom there along its stiffest axis. All keep that one lattice. Each method's own would change its values. There is no dispersion term, spin–orbit coupling, temperature or zero-point expansion of the lattice.", "lab_check": "For modes of heavier atoms, r²SCAN passed a check against 45 measured lines in semiconductors, with none in an oxide. It found no mode for one. Its harmonic values of the rest were 2.0% off on average and 9% at worst, and its changes between defects in one host were 8% off, with the right sign in 269 of the 270 that were over 3%. HSE06 was about 2% off, and PBEsol and RPBE 3 to 4% too low. Over both H and heavier atoms, 45 isotope shifts were 4.6% off. Most of the measured lines were read in abstracts, reviews and tables, and no mode in a gap of the host's bands was among them.", "known_error": "In 95 defects in oxides, nitrides and other crystals with wide gaps, a cell of about twice this size changed local modes by 0.5% on average and 2.6% at most, but for one that relaxed otherwise. A 2×2×2 k-mesh changed those of about 120 defects by 0.2% on average and 3% at most. Harder PAW files at 950 eV changed 115 defects' modes by 0.5% on average and 7% at most. Moving every atom changed three defects' by at most 0.2%. A mode near a band's edge can count as local in one cell and not in another, and one can be missed if it's weakly localised, above all in a gap, or if it lies mostly on a displaced neighbour. Under 1,000 cm⁻¹ HSE06's values, which come from its forces, are now and then rough. ", "definitions": "A local mode here lies outside the perfect crystal's phonon bands (over 1% above their top, or in a gap and 2.5% clear of them), and has at least 30% of its kinetic energy on the light atoms and their neighbours. The defect's other atoms may have modes of their own, which are given apart, and only where they were calculated and lie over 2% above the bands. The point group is that of the atoms within about 3 Å of the defect, to 0.05 Å. Modes that it makes degenerate are given as one, at their mean, since the cell's shape and its k-points can split them, and can lower the point group too. Wavenumbers are harmonic unless they're called anharmonic, and are for each element's commonest isotope. Whether a mode shows in infrared absorption or Raman scattering isn't calculated. A light atom's force constants and own wavenumbers are with every other atom held, along its three principal axes, and aren't lines of a spectrum. Its quartiles are those of the wavenumbers among which its kinetic energy along that axis is shared once all atoms move. Inside the host's bands these are rough, since they rest mostly on the perfect crystal's force constants, and are no sharp lines. A small v is a vacancy.", "structure_in_r²SCAN": {"shape": "One F lies between the sites, with 2 Al at 1.74 to 1.91 Å and 2 O at 2.22 to 2.25 Å. A 4-fold site of O is empty, 1.15 Å from the F.", "point_group": "C1", "atoms_Å": {"F#1": "0.000 0.000 0.000", "Al#2": "0.329 0.801 -1.506", "Al#3": "-0.010 -1.907 -0.088"}, "largest_force_left_eV/Å": 0.003}, "electrons_in_r²SCAN": {"net_spin_μB": 0, "least_gap_within_one_spin_at_the_k_point_eV": 3.74, "energies_of_other_net_spins_above_it_unrelaxed_eV": {"2 μB": 2.83}}, "top_of_the_host's_phonon_bands_in_r²SCAN": "877 cm⁻¹, from the force constants of a perfect cell of 190 sites. Those lack the long-range field of the longest longitudinal optical waves, which may lie higher, or in a gap. Without that field a gap among the optical bands can also close, and a mode in it then isn't listed.", "local_modes": "In r²SCAN none was found about F#1, whose motion is shared among the host's own modes, or only weakly localised.", "light_atoms_in_r²SCAN": [{"atom": "F#1", "neighbours_Å": {"Al#2": 1.737, "Al#3": 1.909}, "angle_between_them_°": 115, "principal_axes": [{"axis": "-0.20 -0.55 0.81", "force_constant_eV/Å²": 21.2, "own_wavenumber_cm⁻¹": 550, "quartiles_cm⁻¹": [250, 590, 720]}, {"axis": "-0.77 -0.43 -0.48", "force_constant_eV/Å²": 11.1, "own_wavenumber_cm⁻¹": 399, "quartiles_cm⁻¹": [210, 330, 430]}, {"axis": "-0.61 0.72 0.33", "force_constant_eV/Å²": 8.12, "own_wavenumber_cm⁻¹": 341, "quartiles_cm⁻¹": [200, 240, 340]}]}], "own_wavenumber_of_F#1_along_its_stiffest_axis": {"by_method_cm⁻¹": {"r²SCAN": 550, "HSE06": 542, "PBEsol": 515, "RPBE": 520}, "methods'_range_as_%_of_their_mean": 6.5}, "bonds_by_method_Å": {"F#1–Al#2": {"r²SCAN": 1.737, "HSE06": 1.736, "PBEsol": 1.759, "RPBE": 1.763}}, "host_crystal": {"primitive_cell_Å": ["-4.7596 0.0000 0.0000", "2.3798 -4.1219 0.0000", "-2.3798 1.3740 4.3321"], "supercell_matrices": {"80 sites": [[-2, -2, 0], [-2, 0, 0], [0, 0, -2]]}}, "run_times": ["r²SCAN relaxation, force constants and local modes, in VASP, in the small cell (80 atoms): 774 s on 16 vCPUs (AMD EPYC).", "HSE06 relaxation and displacements, in VASP, in the small cell (80 atoms): 841 s on 16 vCPUs (Intel Xeon).", "PBEsol relaxation and displacements, in VASP, in the small cell (80 atoms): 208 s on 16 vCPUs (AMD EPYC).", "RPBE relaxation and displacements, in VASP, in the small cell (80 atoms): 357 s on 16 vCPUs (AMD EPYC).", "r²SCAN single point at another spin, in VASP, in the small cell (80 atoms): 108 s on 16 vCPUs (Intel Xeon)."]}